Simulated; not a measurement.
{"series": "Diffusion of O along grain boundaries of Ru (hcp)", "what_changes": "the boundary", "about": "These values are gathered from the members' own records, and the series may have further members that aren't given here. A pair of members is compared in the methods that have both. The methods disagree on it if two put it in opposite orders, each by more than any stated margin, and it's otherwise too close to tell if one is within that margin. Signs are counted likewise. A percentage is null where the mean size is within the margin. Agreement between methods doesn't show that they're right.", "quantities": [{"quantity": "activation energy in the easiest direction, in eV", "methods_and_checks": ["r²SCAN forms and saddles in the DFT code, from a learned potential's search, with the other methods as single points on those structures, scaled to their own lattices. They're at 0 K, with one defect in a small periodic cell. Each activation energy counts from the lowest state in its own cell, so a boundary that binds the mover can have a higher one than the crystal and still carry more. H, B, C, N and O were made to travel only as interstitials. This sort missed its lab check, of activation energies in metals. Differences between guests in one metal were off by 0.41 eV, or 148% of their measured size. Differences between metals' self-diffusion were off by 0.50 eV, or 54% of their measured size. Most guests' measurements are of the triple product, which includes segregation, and were compared with the route's top over the guest in the perfect crystal. The median of three of our higher-energy boundaries stood for a polycrystal. Each was taken in its easiest direction, though a real polycrystal needs the harder ones too."], "members": [{"member": "Σ13 (31-40)[0001] symmetric tilt boundary", "r²SCAN": 0.83, "PBEsol": 0.95, "RPBE": 0.78}, {"member": "(10-11)[1-210] symmetric tilt boundary", "r²SCAN": 0.95, "PBEsol": 0.91, "RPBE": 0.83}, {"member": "(11-22)[1-100] symmetric tilt boundary", "r²SCAN": 0.82, "PBEsol": 0.8, "RPBE": 0.68}, {"member": "(10-13)[1-210] symmetric tilt boundary", "r²SCAN": 0.6, "PBEsol": 0.61, "RPBE": 0.46}, {"member": "(10-12)[1-210] symmetric tilt boundary", "r²SCAN": 0.85, "PBEsol": 0.83, "RPBE": 0.77}, {"member": "(11-21)[1-100] symmetric tilt boundary", "r²SCAN": 0.97, "PBEsol": 0.95, "RPBE": 0.88}, {"member": "(20-21)[1-210] symmetric tilt boundary", "r²SCAN": 1.04, "PBEsol": 1.0, "RPBE": 0.89}, {"member": "Σ7 (0001) twist boundary", "r²SCAN": 1.33, "PBEsol": 1.39, "RPBE": 1.19}, {"member": "Σ7 (21-30)[0001] symmetric tilt boundary", "r²SCAN": 0.7, "PBEsol": 0.76, "RPBE": 0.67}, {"member": "(11-23)[1-100] symmetric tilt boundary", "r²SCAN": 0.68, "PBEsol": 0.73, "RPBE": 0.59}, {"member": "(21-31) twin boundary", "r²SCAN": 0.6, "PBEsol": 0.58, "RPBE": 0.56}, {"member": "(11-24)[1-100] symmetric tilt boundary", "r²SCAN": 1.3, "PBEsol": 1.37, "RPBE": 1.14}], "agreement": {"margin": 0.05, "all methods": {"on_each_member's_sign": {"agree": 12, "disagree": 0}, "on_each_pair's_order": {"agree": 53, "disagree": 0, "too_close_to_tell": 13}}, "PBEsol against r²SCAN": {"on_each_member's_sign": {"agree": 12, "disagree": 0}, "on_each_pair's_order": {"agree": 54, "disagree": 0, "too_close_to_tell": 12}, "mean_difference": 0.0175, "mean_absolute_difference_as_percent_of_the_mean_size": 5.0, "mean_absolute_difference_in_changes_between_members_as_percent_of_their_mean_size": 21.2}, "RPBE against r²SCAN": {"on_each_member's_sign": {"agree": 12, "disagree": 0}, "on_each_pair's_order": {"agree": 55, "disagree": 0, "too_close_to_tell": 11}, "mean_difference": -0.102, "mean_absolute_difference_as_percent_of_the_mean_size": 11.5, "mean_absolute_difference_in_changes_between_members_as_percent_of_their_mean_size": 19.0}}}, {"quantity": "segregation energy of the lowest state, in eV (negative where it's bound)", "methods_and_checks": ["r²SCAN forms and saddles in the DFT code, from a learned potential's search, with the other methods as single points on those structures, scaled to their own lattices. They're at 0 K, with one defect in a small periodic cell. Each activation energy counts from the lowest state in its own cell, so a boundary that binds the mover can have a higher one than the crystal and still carry more. H, B, C, N and O were made to travel only as interstitials. This sort missed its lab check, of activation energies in metals. Differences between guests in one metal were off by 0.41 eV, or 148% of their measured size. Differences between metals' self-diffusion were off by 0.50 eV, or 54% of their measured size. Most guests' measurements are of the triple product, which includes segregation, and were compared with the route's top over the guest in the perfect crystal. The median of three of our higher-energy boundaries stood for a polycrystal. Each was taken in its easiest direction, though a real polycrystal needs the harder ones too."], "members": [{"member": "Σ13 (31-40)[0001] symmetric tilt boundary", "r²SCAN": -1.84, "PBEsol": -1.99, "RPBE": -1.72}, {"member": "(10-11)[1-210] symmetric tilt boundary", "r²SCAN": -0.85, "PBEsol": -0.88, "RPBE": -0.77}, {"member": "(11-22)[1-100] symmetric tilt boundary", "r²SCAN": -0.67, "PBEsol": -0.7, "RPBE": -0.59}, {"member": "(10-13)[1-210] symmetric tilt boundary", "r²SCAN": -1.08, "PBEsol": -1.16, "RPBE": -0.97}, {"member": "(10-12)[1-210] symmetric tilt boundary", "r²SCAN": -1.27, "PBEsol": -1.33, "RPBE": -1.19}, {"member": "(11-21)[1-100] symmetric tilt boundary", "r²SCAN": -0.6, "PBEsol": -0.63, "RPBE": -0.57}, {"member": "(20-21)[1-210] symmetric tilt boundary", "r²SCAN": -1.19, "PBEsol": -1.3, "RPBE": -1.06}, {"member": "Σ7 (0001) twist boundary", "r²SCAN": -1.23, "PBEsol": -1.31, "RPBE": -1.14}, {"member": "Σ7 (21-30)[0001] symmetric tilt boundary", "r²SCAN": -2.04, "PBEsol": -2.18, "RPBE": -1.91}, {"member": "(11-23)[1-100] symmetric tilt boundary", "r²SCAN": -1.72, "PBEsol": -1.89, "RPBE": -1.6}, {"member": "(21-31) twin boundary", "r²SCAN": -2.06, "PBEsol": -2.21, "RPBE": -1.95}, {"member": "(11-24)[1-100] symmetric tilt boundary", "r²SCAN": -1.96, "PBEsol": -2.09, "RPBE": -1.82}], "agreement": {"margin": 0.05, "all methods": {"on_each_member's_sign": {"agree": 12, "disagree": 0}, "on_each_pair's_order": {"agree": 61, "disagree": 0, "too_close_to_tell": 5}}, "PBEsol against r²SCAN": {"on_each_member's_sign": {"agree": 12, "disagree": 0}, "on_each_pair's_order": {"agree": 62, "disagree": 0, "too_close_to_tell": 4}, "mean_difference": -0.0967, "mean_absolute_difference_as_percent_of_the_mean_size": 7.0, "mean_absolute_difference_in_changes_between_members_as_percent_of_their_mean_size": 9.7}, "RPBE against r²SCAN": {"on_each_member's_sign": {"agree": 12, "disagree": 0}, "on_each_pair's_order": {"agree": 62, "disagree": 0, "too_close_to_tell": 4}, "mean_difference": 0.102, "mean_absolute_difference_as_percent_of_the_mean_size": 7.4, "mean_absolute_difference_in_changes_between_members_as_percent_of_their_mean_size": 5.5}}}, {"quantity": "activation energy in the easiest direction less the perfect crystal's, in eV", "methods_and_checks": ["r²SCAN forms and saddles in the DFT code, from a learned potential's search, with the other methods as single points on those structures, scaled to their own lattices. They're at 0 K, with one defect in a small periodic cell. Each activation energy counts from the lowest state in its own cell, so a boundary that binds the mover can have a higher one than the crystal and still carry more. H, B, C, N and O were made to travel only as interstitials. This sort missed its lab check, of activation energies in metals. Differences between guests in one metal were off by 0.41 eV, or 148% of their measured size. Differences between metals' self-diffusion were off by 0.50 eV, or 54% of their measured size. Most guests' measurements are of the triple product, which includes segregation, and were compared with the route's top over the guest in the perfect crystal. The median of three of our higher-energy boundaries stood for a polycrystal. Each was taken in its easiest direction, though a real polycrystal needs the harder ones too."], "members": [{"member": "Σ13 (31-40)[0001] symmetric tilt boundary", "r²SCAN": -0.31, "PBEsol": -0.08, "RPBE": -0.21}, {"member": "(10-11)[1-210] symmetric tilt boundary", "r²SCAN": -0.19, "PBEsol": -0.13, "RPBE": -0.15}, {"member": "(11-22)[1-100] symmetric tilt boundary", "r²SCAN": -0.31, "PBEsol": -0.24, "RPBE": -0.31}, {"member": "(10-13)[1-210] symmetric tilt boundary", "r²SCAN": -0.53, "PBEsol": -0.43, "RPBE": -0.53}, {"member": "(10-12)[1-210] symmetric tilt boundary", "r²SCAN": -0.28, "PBEsol": -0.21, "RPBE": -0.21}, {"member": "(11-21)[1-100] symmetric tilt boundary", "r²SCAN": -0.16, "PBEsol": -0.08, "RPBE": -0.1}, {"member": "(20-21)[1-210] symmetric tilt boundary", "r²SCAN": -0.09, "PBEsol": -0.04, "RPBE": -0.09}, {"member": "Σ7 (0001) twist boundary", "r²SCAN": 0.19, "PBEsol": 0.36, "RPBE": 0.21}, {"member": "Σ7 (21-30)[0001] symmetric tilt boundary", "r²SCAN": -0.43, "PBEsol": -0.27, "RPBE": -0.31}, {"member": "(11-23)[1-100] symmetric tilt boundary", "r²SCAN": -0.45, "PBEsol": -0.3, "RPBE": -0.39}, {"member": "(21-31) twin boundary", "r²SCAN": -0.53, "PBEsol": -0.46, "RPBE": -0.43}, {"member": "(11-24)[1-100] symmetric tilt boundary", "r²SCAN": 0.17, "PBEsol": 0.33, "RPBE": 0.16}], "agreement": {"margin": 0.05, "all methods": {"on_each_member's_sign": {"agree": 11, "disagree": 0, "too_close_to_tell": 1}, "on_each_pair's_order": {"agree": 53, "disagree": 0, "too_close_to_tell": 13}}, "PBEsol against r²SCAN": {"on_each_member's_sign": {"agree": 11, "disagree": 0, "too_close_to_tell": 1}, "on_each_pair's_order": {"agree": 54, "disagree": 0, "too_close_to_tell": 12}, "mean_difference": 0.114, "mean_absolute_difference_as_percent_of_the_mean_size": 37.6, "mean_absolute_difference_in_changes_between_members_as_percent_of_their_mean_size": 23.3}, "RPBE against r²SCAN": {"on_each_member's_sign": {"agree": 12, "disagree": 0}, "on_each_pair's_order": {"agree": 56, "disagree": 0, "too_close_to_tell": 10}, "mean_difference": 0.0467, "mean_absolute_difference_as_percent_of_the_mean_size": 15.9, "mean_absolute_difference_in_changes_between_members_as_percent_of_their_mean_size": 19.0}}}, {"quantity": "activation energy of that mover's dilute flux in the easiest direction less the perfect crystal's, in eV (with the segregation energy counted)", "methods_and_checks": ["r²SCAN forms and saddles in the DFT code, from a learned potential's search, with the other methods as single points on those structures, scaled to their own lattices. They're at 0 K, with one defect in a small periodic cell. Each activation energy counts from the lowest state in its own cell, so a boundary that binds the mover can have a higher one than the crystal and still carry more. H, B, C, N and O were made to travel only as interstitials. This sort missed its lab check, of activation energies in metals. Differences between guests in one metal were off by 0.41 eV, or 148% of their measured size. Differences between metals' self-diffusion were off by 0.50 eV, or 54% of their measured size. Most guests' measurements are of the triple product, which includes segregation, and were compared with the route's top over the guest in the perfect crystal. The median of three of our higher-energy boundaries stood for a polycrystal. Each was taken in its easiest direction, though a real polycrystal needs the harder ones too."], "members": [{"member": "Σ13 (31-40)[0001] symmetric tilt boundary", "r²SCAN": -2.15, "PBEsol": -2.08, "RPBE": -1.93}, {"member": "(10-11)[1-210] symmetric tilt boundary", "r²SCAN": -1.03, "PBEsol": -1.01, "RPBE": -0.93}, {"member": "(11-22)[1-100] symmetric tilt boundary", "r²SCAN": -0.98, "PBEsol": -0.93, "RPBE": -0.9}, {"member": "(10-13)[1-210] symmetric tilt boundary", "r²SCAN": -1.61, "PBEsol": -1.59, "RPBE": -1.49}, {"member": "(10-12)[1-210] symmetric tilt boundary", "r²SCAN": -1.55, "PBEsol": -1.53, "RPBE": -1.4}, {"member": "(11-21)[1-100] symmetric tilt boundary", "r²SCAN": -0.77, "PBEsol": -0.72, "RPBE": -0.67}, {"member": "(20-21)[1-210] symmetric tilt boundary", "r²SCAN": -1.28, "PBEsol": -1.34, "RPBE": -1.15}, {"member": "Σ7 (0001) twist boundary", "r²SCAN": -1.03, "PBEsol": -0.96, "RPBE": -0.94}, {"member": "Σ7 (21-30)[0001] symmetric tilt boundary", "r²SCAN": -2.48, "PBEsol": -2.46, "RPBE": -2.22}, {"member": "(11-23)[1-100] symmetric tilt boundary", "r²SCAN": -2.17, "PBEsol": -2.2, "RPBE": -1.99}, {"member": "(21-31) twin boundary", "r²SCAN": -2.6, "PBEsol": -2.66, "RPBE": -2.37}, {"member": "(11-24)[1-100] symmetric tilt boundary", "r²SCAN": -1.79, "PBEsol": -1.76, "RPBE": -1.66}], "agreement": {"margin": 0.05, "all methods": {"on_each_member's_sign": {"agree": 12, "disagree": 0}, "on_each_pair's_order": {"agree": 62, "disagree": 0, "too_close_to_tell": 4}}, "PBEsol against r²SCAN": {"on_each_member's_sign": {"agree": 12, "disagree": 0}, "on_each_pair's_order": {"agree": 62, "disagree": 0, "too_close_to_tell": 4}, "mean_difference": 0.0167, "mean_absolute_difference_as_percent_of_the_mean_size": 2.6, "mean_absolute_difference_in_changes_between_members_as_percent_of_their_mean_size": 6.8}, "RPBE against r²SCAN": {"on_each_member's_sign": {"agree": 12, "disagree": 0}, "on_each_pair's_order": {"agree": 62, "disagree": 0, "too_close_to_tell": 4}, "mean_difference": 0.149, "mean_absolute_difference_as_percent_of_the_mean_size": 9.2, "mean_absolute_difference_in_changes_between_members_as_percent_of_their_mean_size": 9.4}}}]}